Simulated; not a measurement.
{"film": "amorphous In–Zn oxide (In:Zn = 5:1)", "defect": "one added O", "method": "Plane-wave PAW DFT in our DFT code, at the one k-point (¼, ¼, ¼) and at the film's own fixed lattice. r²SCAN found the structures, with the middle of a smooth cutoff at 330 eV in the searches and then at 540 eV. HSE06, DD-PBE0 and HISS are single points at those structures, at 510 eV. DD-PBE0 has 1/ε∞ = 0.244 of exact exchange, by the film's calculated ε∞, and HISS is a double range-separated hybrid. An even number of electrons was relaxed without spin, and then tested for a lower magnetic state in r²SCAN, but in the hybrids only at a peroxide's saddles with a narrow gap. \"HSE06, relaxed\" is no single point, but has each structure converged again in HSE06. At each charge DFT relaxed starting structures about the site. Where a first round of those gave a form of the wanted sort, with an even number of electrons, a learned potential proposed more. The lowest form of that sort was taken, which needn't be the lowest in the cell. Where hops were searched, it then settled, step by step, into any lower minimum that it reaches with its charge kept, either over less than 0.2 eV or, if that minimum is no hop away, by a way no higher than its lowest hop. The film wasn't annealed about it. At −2 the added O is an oxide ion like the rest, and is taken to be the one that is left over when all O are matched to the perfect film's sites by the least movement. At 0 two O are bonded, as a peroxide. The first starts lay within about 3.5 Å of the chosen O, and were followed wherever they relaxed to. The charge −1, which has one hole within 4.2 Å of the added O, was searched from their forms. A single hole counts as trapped if two atoms have at least 0.45 of its spin in r²SCAN, by Hirshfeld's moments. r²SCAN tends to spread a hole, and to distort the film too little about it. It may find none where a hybrid would, and the hybrids' single points may bind one too weakly. That, or a missed form, would make the correlation energy U too low. So a hole was also relaxed in HSE06 directly, with the metals pushed back from one O near the defect, and the spin set there. It began from r²SCAN's lowest minimum, or from the form with no hole, and r²SCAN's starts may include its result. In \"HSE06, relaxed\", levels and comparisons between sites take the lower of the two forms, unless that hole went over 4.2 Å away. Where it's over 0.1 eV the lower, those comparisons leave out the other methods' values that involve this charge, as a film's means always do. They leave out those values in every method where HSE06's hole didn't stay at the defect, and r²SCAN's lies over 0.2 eV above one that spread or went elsewhere. A hop moves the defect by over 1.5 Å, or changes which anions are bonded to each other. It keeps its charge all the way, and in r²SCAN has a barrier back of at least 0.15 eV. Ways on which the charge leaves for a band weren't aimed at, and don't count. An oxide ion often moves by pushing on the next, so any O within 3 Å of it may make that move. But where the spare's own place moves no more than 1.5 Å, it's called a rearrangement, and isn't ranked among the ion's hops. A peroxide's paths were searched without spin, so a lower one on which its two holes part would be missed. A hop's barrier is r²SCAN's highest saddle over the start, with no zero-point energy or correction for images. Where it has several, those within 0.1 eV of that one were tested too, and some lower ones, as where its prefactor is large. So was every saddle at which a peroxide's bond is over 1.6 Å long, or shared with a third O, as the hybrids raise those. Its rate adds the waiting time over any of them that lengthens the wait by a quarter or more in some method. An untested one may still be the slowest. A rate is along that one way, and counts no time in any minimum but the start. A hop's end may fall further. A single hop may be undone, so these aren't the activation energies of diffusion. Rates are from harmonic transition-state theory with quantum modes and no thermal expansion, times Skodje and Truhlar's tunnelling factor for a parabolic barrier. A prefactor is one saddle's rate divided by exp(−barrier/kT), so it includes the zero-point energy, which the barrier leaves out. Every method's rate has r²SCAN's prefactor, in which any other mode within 15 cm⁻¹ of zero counts as 15. A hop is a site's lowest of its sort in r²SCAN, even where the defect would sooner ionise. A site has no value where none of that sort was converged, and may have none where its search suggests a lower one, so those that have one needn't be typical. Nor has it one in a method in which the hop is shallow, with a filled level at its start or a counted saddle over the conduction edge or within 0.3 eV of it. Of a site's hops that end with the same sort of bonds among anions, only the lowest counts, and none does where a lower way was left unjoined. Two sites that lead to one form and hop count once. Each quantity is over the sites that have it in all the methods shown, if there are at least four, and a method that lacks over a fifth of its sites isn't shown. Any groups are by the metals about the defect's anion at the start.", "film's_making": "The film is modelled by 7 cubic, periodic and stoichiometric cells of 174 atoms, with no surface and no hydrogen of their own. A learned potential cooled each from a melt, at 30 K/ps from 1,900 to 700 K, at no pressure. Most compositions were cooled more slowly, but those like this one then tend to crystallise. 1 more of this film's cells was dropped for beginning to crystallise. r²SCAN relaxed the cells to zero pressure, though a cube keeps a shear stress of about 1 GPa, and aged them: it put a vacancy (neutral, and +2) or a proton at each O, or a hydride beside each metal atom, relaxed, undid that and relaxed again, and kept any form that was over 0.04 eV lower with no O–O or metal–metal bond. A wider search can still find lower ones. A sputtered or ALD film isn't made so, and its structure may differ.", "known_errors": {"hops": "At 14 sites of seven such defects in two compositions, r²SCAN's search was repeated with about twice the starts and paths. Two, of F and Cl in an O's place, found lower starts and hadn't ended. Of the others' 14 lowest barriers, eight stayed within 0.05 eV, and six fell, by 3 to 23%, so a lower hop is often missed. Converged again in cells four times as large, in r²SCAN at the lower cutoff, 13 barriers moved by 0.06 eV (root mean square; 4% of their mean), and one of them by about 20%. Another, which moves 26 atoms, didn't converge there. At the same structures, 94 r²SCAN barriers, none of them O₂'s, differed in VASP by 0.05 eV (root mean square; 4% of their mean), and the oxide ion's by 9%. Against the RPA at the same structures, 131 barriers of F, Cl, N₂ and the oxide ion differed by 8% in r²SCAN, 4% in HSE06, 5% in DD-PBE0 and 14% in HISS (root mean squares, over their mean of 1.3 eV). But 31 of a peroxide were on average 5% under the RPA's in r²SCAN, and 28% over it in HSE06, 33% in DD-PBE0 and 55% in HISS. These defects' prefactors weren't tested, and nor was the harmonic approximation."}, "lab_check": {"hops": "We know of no measured barrier or rate that is surely this defect's, so these values are unchecked."}, "density_g/cm³": 6.63, "sites": "14 in 7 cells, each an O that was chosen at random, apart from its cell's others", "of_which_are_in_a_lower_form_of_their_cell,_to_which_the_defect_led,_and_needn't_be_typical": 4, "sites_at_which_a_hop_was_found,_by_charge": {"−2": 14, "0": 14}, "the barrier of the lowest hop found at charge −2 (the spare oxide ion moves on), in eV": {"sites": 11, "mean": {"r²SCAN": 0.8, "HSE06": 0.82, "DD-PBE0": 0.82, "HISS": 0.9, "HSE06, relaxed": 0.82}, "standard_deviation": {"r²SCAN": 0.29, "HSE06": 0.31, "DD-PBE0": 0.31, "HISS": 0.35, "HSE06, relaxed": 0.31}, "least": {"r²SCAN": 0.32, "HSE06": 0.34, "DD-PBE0": 0.35, "HISS": 0.33, "HSE06, relaxed": 0.33}, "most": {"r²SCAN": 1.29, "HSE06": 1.35, "DD-PBE0": 1.35, "HISS": 1.46, "HSE06, relaxed": 1.37}, "HSE06's_mean_by_the_metals": {"In3": "0.85 at 3 sites", "In3Zn": "0.75 at 3 sites", "In4": "0.88 at 3 sites"}, "note": "Those that have it needn't be typical. At 8 of them, in some method and with electrons at the conduction edge, the defect may sooner change its charge."}, "log10 of the rate per second of the lowest hop found at charge −2 (the spare oxide ion moves on), at 100 °C": {"sites": 11, "mean": {"r²SCAN": 2.3, "HSE06": 2.0, "DD-PBE0": 2.0, "HISS": 0.9, "HSE06, relaxed": 2.1}, "standard_deviation": {"r²SCAN": 3.7, "HSE06": 4.0, "DD-PBE0": 4.0, "HISS": 4.5, "HSE06, relaxed": 4.1}}, "log10 of the rate per second of the lowest hop found at charge −2 (the spare oxide ion moves on), at 250 °C": {"sites": 11, "mean": {"r²SCAN": 5.4, "HSE06": 5.2, "DD-PBE0": 5.2, "HISS": 4.4, "HSE06, relaxed": 5.2}, "standard_deviation": {"r²SCAN": 2.6, "HSE06": 2.8, "DD-PBE0": 2.8, "HISS": 3.2, "HSE06, relaxed": 2.9}}, "log10 of the rate per second of the lowest hop found at charge −2 (the spare oxide ion moves on), at 400 °C": {"sites": 11, "mean": {"r²SCAN": 7.1, "HSE06": 6.9, "DD-PBE0": 6.9, "HISS": 6.3, "HSE06, relaxed": 7.0}, "standard_deviation": {"r²SCAN": 2.1, "HSE06": 2.2, "DD-PBE0": 2.2, "HISS": 2.5, "HSE06, relaxed": 2.3}}, "the barrier of the lowest hop found at charge 0 (the O–O bond passes to another pair of O), in eV": {"sites": 13, "mean": {"r²SCAN": 1.08, "HSE06": 1.52, "DD-PBE0": 1.52, "HISS": 1.9, "HSE06, relaxed": 1.52}, "standard_deviation": {"r²SCAN": 0.19, "HSE06": 0.2, "DD-PBE0": 0.2, "HISS": 0.23, "HSE06, relaxed": 0.2}, "least": {"r²SCAN": 0.73, "HSE06": 1.11, "DD-PBE0": 1.12, "HISS": 1.42, "HSE06, relaxed": 1.11}, "most": {"r²SCAN": 1.32, "HSE06": 1.78, "DD-PBE0": 1.78, "HISS": 2.25, "HSE06, relaxed": 1.76}, "note": "At 13 of them, in some method and with electrons at the conduction edge, the defect may sooner change its charge."}, "log10 of the rate per second of the lowest hop found at charge 0 (the O–O bond passes to another pair of O), at 100 °C": {"sites": 13, "mean": {"r²SCAN": -1.1, "HSE06": -7.0, "DD-PBE0": -7.1, "HISS": -12.1, "HSE06, relaxed": -7.0}, "standard_deviation": {"r²SCAN": 2.3, "HSE06": 2.4, "DD-PBE0": 2.4, "HISS": 2.7, "HSE06, relaxed": 2.4}}, "log10 of the rate per second of the lowest hop found at charge 0 (the O–O bond passes to another pair of O), at 250 °C": {"sites": 13, "mean": {"r²SCAN": 3.0, "HSE06": -1.3, "DD-PBE0": -1.3, "HISS": -4.9, "HSE06, relaxed": -1.2}, "standard_deviation": {"r²SCAN": 1.6, "HSE06": 1.6, "DD-PBE0": 1.6, "HISS": 1.9, "HSE06, relaxed": 1.7}}, "log10 of the rate per second of the lowest hop found at charge 0 (the O–O bond passes to another pair of O), at 400 °C": {"sites": 13, "mean": {"r²SCAN": 5.3, "HSE06": 2.0, "DD-PBE0": 1.9, "HISS": -0.9, "HSE06, relaxed": 2.0}, "standard_deviation": {"r²SCAN": 1.2, "HSE06": 1.2, "DD-PBE0": 1.2, "HISS": 1.4, "HSE06, relaxed": 1.2}}}